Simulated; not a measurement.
{"reaction": "Ta(CH3)2Cl2I + HI → Ta(CH3)Cl2I2 + CH4", "what": "Protolysis in the gas: the I of HI takes the place of CH3 on Ta, and that leaves with its H.", "about": "One reaction of two uncharged molecules in the gas. The first is a precursor for atomic layer or chemical vapour deposition, a fragment of one or the product of its earlier exchanges, and the other a co-reactant, etchant, by-product or radical that it may meet. Such reactions run where doses overlap, and are only analogues of those on a surface. The reaction was listed by rule, so the same pair may react faster in another way, and its molecules may never have been made. Each is taken as a monomer, though some, such as BH3 and many of Al's, dimerise. Formulas show which atoms are joined, and no multiple bonds.", "method": {"program": "PySCF 2.15.1, in Gaussian basis sets with density fitting. Elements beyond Kr have scalar-relativistic core potentials, and lighter ones no relativity.", "search": "The learned potential OrbMol-v2 searched each molecule's shapes, conformers and spins. It sought the path from random guesses with the bonds half made, and by drawing the free molecules together, and followed each saddle down on both sides. Isomers of one complex are taken to interconvert freely.", "structures": "The lowest few forms of each molecule and the lowest path's saddles were relaxed in ωB97X-D3(BJ), in def2-TZVP with def2-SVP on C and H. So were that path's intermediates, and the reactants' complex and the deepest one where the potential binds them by over 34 kJ/mol, in one whole spin. That functional also gave the harmonic vibrations (by finite differences), the dipoles, the Mayer bond orders and the Hirshfeld charges, whose free atoms are spherical, spin-restricted Hartree–Fock ones.", "energies": "Single points on those structures in def2-TZVPD, with no counterpoise correction. ωB97M-V is the main method, and each molecule has the spin that is lowest in it. Open shells are unrestricted, and so is a singlet saddle, pair's complex or molecule with a partly filled d shell, where ωB97X-D3(BJ) finds that lower. Those states were tested for stability only in that functional, from which the others start. The d⁰ molecules of Cr, Ru and Os were tested too, unless a doubt says otherwise, but are taken as open shells only where all four functionals prefer that by 8 kJ/mol or more, since exact exchange favours it. Other singlet molecules are restricted and untested. r²SCAN has no exact exchange, and usually puts barriers too low. Spin–orbit coupling is left out, but for the levels of free O, OH and halogen atoms, which are from separate first-order PBE0 runs in our DFT code.", "CCSD(T)": "On restricted Hartree–Fock orbitals with a frozen core, in def2-TZVPP, plus MP2's change on going to def2-QZVPP. It isn't extrapolated to a complete basis. Transition metals' outer s and p shells, and the d shells of Ga to Br and In to I, are correlated in these valence bases with no counterpoise correction, which overbinds their saddles and complexes (by up to 26 kJ/mol, or 39%, in a few tests in MP2).", "thermal_terms": "Ideal gases at 1 bar, of rigid rotors with unscaled harmonic vibrations, each in one conformer. The entropy of modes under about 100 cm⁻¹ is damped by Grimme's formula. All the methods share these terms.", "rates": "Transition-state theory from the free reactants over each saddle, with Eckart's tunnelling. That is in series with their meeting, as hard spheres 5 Å across, and with the products' parting, by detailed balance with such a meeting (or for a single product, with its falling apart at kT/h). They're forward rates, in the limit of high pressure, with any complex in a steady state. An error of 10 kJ/mol changes one eightfold at 300 °C. The shared entropies' error can be tenfold too, and isn't in the spread."}, "known_errors": ["Against measurements on small molecules, ωB97M-V missed three of our five marks. Its reaction enthalpies are off by 7 kJ/mol on average (8%) in 27 cases with no transition metal, which passed, and by 20 (24%) in 14 with one, which missed. Its 16 rates of abstraction are off threefold on average, which passed. Its 12 other rates are off twentyfold, and their changes between like cases by 106%, which missed. The worst are its only two of transition metals: Ti(NMe2)4 with NH3 is ten million times too slow, for no known reason, and Fe(CO)4 with H2, which changes spin, 20,000 times too fast. Its 20 activation energies are off by 7 kJ/mol (42%), which missed. In that order CCSD(T), which lacks that Ti case, is off by 6%, 16%, elevenfold, eightfold and 21%. Four more cases have no calculated rate. Nearly all the rates are of silanes and germanes, and none is of Mo, W, Ru, Rh or Ir, nor of an exchange between centres, a silylation, an addition to an oxo or a transfer of O.", "In 47 random cases with a rate, most of them small, a separate search from other random starts gave one over ten times higher in 1 (2%), by 300,000 times, and over ten times lower in 2.", "DFT refines only the potential's lowest saddle for a stage, unless that fails. "], "molecules": {"Ta(CH3)2Cl2I": {"spin": "singlet", "reacting_bonds": ["Ta–C 2.14 Å, order 1.12"], "charges_e": ["Ta +0.59"], "dipole_D": 1.09, "symmetry_number": 2}, "HI": {"spin": "singlet", "reacting_bonds": ["H–I 1.61 Å, order 0.99"], "dipole_D": 0.51, "symmetry_number": 1}, "Ta(CH3)Cl2I2": {"spin": "singlet", "reacting_bonds": ["Ta–I 2.62 Å, order 1.22"], "charges_e": ["Ta +0.51"], "dipole_D": 1.06, "symmetry_number": 2}, "CH4": {"spin": "singlet", "reacting_bonds": ["H–C 1.10 Å, order 1.00"], "dipole_D": 0.0, "symmetry_number": 12}}, "reaction_enthalpy_at_298_K_kJ_mol": {"ωB97M-V": -119.4, "PW6B95-D3(BJ)": -135.2, "PBE0-D3(BJ)": -129.8, "r²SCAN-D4": -129.7, "CCSD(T)": -129.1, "range": "15.8 kJ/mol, 12% of their mean size", "signs": "agree"}, "of_which_zero_point_kJ_mol": 11.3, "reaction_entropy_at_298_K_J_mol_K": -3.1, "ωB97M-V_reaction_free_energy_at_1_bar_kJ_mol": {"100 °C": -118.1, "200 °C": -117.2, "300 °C": -116.1, "400 °C": -114.7}, "paths": [{"whole_spin": "singlet", "tries": 192, "path": "The lowest found. A lower one may exist.", "stages": [{"saddle_between": "the reactants' complex and the products' complex, by descents in DFT", "imaginary_mode_cm-1": "299i", "enthalpy_over_the_free_reactants_at_298_K_kJ_mol": {"ωB97M-V": 41.4, "PW6B95-D3(BJ)": 29.2, "PBE0-D3(BJ)": 24.0, "r²SCAN-D4": 26.5, "CCSD(T)": 28.9, "range": "17.4 kJ/mol, 58% of their mean size", "signs": "agree"}, "of_which_zero_point_kJ_mol": 3.2, "entropy_at_298_K_J_mol_K": -163.8, "parting": ["Ta–C 2.26 Å, order 0.87", "H–I 1.72 Å, order 0.69"], "forming": ["Ta–I 3.21 Å, order 0.36", "H–C 1.63 Å, order 0.19"], "charge_on_the_first_reactants_atoms_e": 0.01, "structure_Å": "Ta 0.00 0.00 0.00; C 1.39 -0.63 1.48; H 2.12 -1.34 1.04; H 0.86 -1.14 2.30; H 1.94 0.24 1.87; C 0.53 -1.03 -1.94; H 1.35 -1.49 -1.33; H -0.07 -1.86 -2.32; H 1.02 -0.48 -2.75; Cl 1.48 1.58 -0.80; Cl -1.28 -1.90 0.29; I -1.45 1.61 1.48; I -2.13 1.00 -2.18; H -0.77 -0.05 -2.09"}], "lowest_complexes_found": [{"what": "the reactants' complex", "enthalpy_over_the_free_reactants_at_298_K_kJ_mol": {"ωB97M-V": -9.0, "PW6B95-D3(BJ)": -10.0, "PBE0-D3(BJ)": -11.6, "r²SCAN-D4": -7.2, "range": "4.4 kJ/mol, 47% of their mean size", "signs": "agree"}, "entropy_at_298_K_J_mol_K": -115.1, "parting": ["Ta–C 2.13 Å, order 1.13", "H–I 1.61 Å, order 0.96"], "forming": ["Ta–I 4.76 Å, order 0.03", "H–C 3.59 Å, order 0.00"], "charge_on_the_first_reactants_atoms_e": -0.01}]}], "rates": {"°C": [100, 200, 300, 400], "log10_rate_constant_cm3_per_molecule_and_s": {"ωB97M-V": [-20.7, -19.4, -18.4, -17.7], "PW6B95-D3(BJ)": [-19.0, -18.0, -17.3, -16.8], "PBE0-D3(BJ)": [-18.3, -17.4, -16.8, -16.4], "r²SCAN-D4": [-18.7, -17.7, -17.1, -16.6], "CCSD(T)": [-19.0, -18.0, -17.3, -16.8], "range": [2.4, 2.0, 1.6, 1.3]}, "ωB97M-V_log10_chance_per_collision": [-11.1, -9.8, -8.9, -8.2], "ωB97M-V_limited_at_300_°C_by": "a saddle", "ωB97M-V_tunnelling_factor_at_the_highest_saddle": [1.1, 1.0, 1.0, 1.0]}, "run_times": ["search over shapes, conformers and spins, with the learned potential OrbMol-v2, 4 runs (2 to 12 atoms): 7 to 28 s each on 4 vCPUs (AMD EPYC, Intel Xeon).", "ωB97X-D3(BJ) relaxations and vibrations, and single points in four functionals, in PySCF, 2 runs (9 to 12 atoms): 762 to 1,185 s each on 8 vCPUs (AMD EPYC).", "ωB97X-D3(BJ) relaxations and vibrations, and single points in four functionals, in PySCF, 2 runs (2 to 5 atoms): 11 to 15 s each on 4 vCPUs (AMD EPYC).", "search for a reaction's path, with the learned potential OrbMol-v2, 2 runs (14 atoms): 315 to 667 s each on 16 vCPUs (AMD EPYC).", "ωB97X-D3(BJ) saddle search and vibrations, and single points in four functionals, in PySCF (14 atoms): 5,538 s on 8 vCPUs (AMD EPYC).", "ωB97X-D3(BJ) relaxation of a complex, its vibrations, and single points in four functionals, in PySCF (14 atoms): 1,792 s on 8 vCPUs (Intel Xeon).", "CCSD(T) in a triple-zeta basis, and MP2 in that and a quadruple-zeta one, in PySCF (14 atoms): 5,409 s on 32 vCPUs (AMD EPYC).", "CCSD(T) in a triple-zeta basis, and MP2 in that and a quadruple-zeta one, in PySCF, 2 runs (9 to 12 atoms): 1,919 to 2,052 s each on 16 vCPUs (AMD EPYC, Intel Xeon).", "CCSD(T) in a triple-zeta basis, and MP2 in that and a quadruple-zeta one, in PySCF, 2 runs (2 to 5 atoms): 5 to 7 s each on 4 vCPUs (AMD EPYC)."]}